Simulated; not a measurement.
{"formula": "CmMoO4Cl", "space_group": "Pc", "property": "magnetic ground state among collinear orders", "method": {"name": "r²SCAN", "program": "dft", "known_error": "On compounds of Ce, Yb and the actinides in our tests, it told rightly whether a magnet has a net moment or is an antiferromagnet in 29 of 41, and gave moments to 30 of 43 that have no magnetic order."}, "notes": ["The moments are spins alone, and a site's is that within a sphere whose radius is about 0.4 of its atom's shortest bond.", "A label such as Cm1 counts that element's sites, in the structure's order.", "The values with spin–orbit coupling rest on a further run, with no atom moved and the spins started along c. All the others leave it out.", "Nearly all the compounds of Cm from which the hull is built are copies of like elements' compounds, so a missing competing phase is likelier than usual.", "The gap in r²SCAN is typically 20 to 30% too narrow, by our tests.", "With spin–orbit coupling a gap in r²SCAN is usually too narrow, so it needn't be nearer the real one than the gap without."], "caution": "Some of these results are doubtful; see the notes after them.", "values": {"magnetic_order": "antiferromagnetic", "kind_of_order_is_decided_in_this_method": true, "net_moment_μB_per_formula_unit": 0.0, "site_moments_μB": {"Cm1": [6.5, -6.5], "Cm2": [6.51, -6.51]}, "with_spin_orbit": {"sizes_of_spin_moments_μB": {"Cm": 6.33}}, "without_it_on_the_same_k_points": {"sizes_of_spin_moments_μB": {"Cm": 6.5}}, "list_of_orders": [{"order": "the ground state's order (spins opposed in all of the Cm1–Cm1 pairs at 3.95 Å, all of the Cm2–Cm2 pairs at 3.95 Å, none of the Cm1–Cm2 pairs at 4.96 Å and none at 6.26 Å)", "energy_meV_per_magnetic_atom": -1.1}, {"order": "spins opposed in all of the Cm1–Cm1 pairs at 3.95 Å, all of the Cm2–Cm2 pairs at 3.95 Å, none of the Cm1–Cm2 pairs at 4.96 Å and all at 6.26 Å", "energy_meV_per_magnetic_atom": -1.1}, {"order": "spins opposed in all of the Cm1–Cm1 pairs at 3.95 Å, all of the Cm2–Cm2 pairs at 3.95 Å, all of the Cm1–Cm2 pairs at 4.96 Å and none at 6.26 Å", "energy_meV_per_magnetic_atom": -1.0}, {"order": "parallel spins", "energy_meV_per_magnetic_atom": 0}]}, "structure": {"cell": {"a": 9.47, "b": 5.832, "c": 7.791, "beta": 90.13}, "sites": [["Cm", "2a", 0, 0.0547, 0], ["Cm", "2a", 0.4191, 0.4447, 0.2486], ["Mo", "2a", 0.5651, 0.0031, 0.0294], ["Mo", "2a", 0.854, 0.4935, 0.7787], ["O", "2a", 0.4741, 0.2705, 0.5283], ["O", "2a", 0.4801, 0.2629, 0.9587], ["O", "2a", 0.5505, 0.0742, 0.2512], ["O", "2a", 0.6723, 0.4939, 0.7426], ["O", "2a", 0.7468, 0.0131, 0.4966], ["O", "2a", 0.8677, 0.4245, 0.001], ["O", "2a", 0.9389, 0.2289, 0.279], ["O", "2a", 0.9456, 0.238, 0.71], ["Cl", "2a", 0.1909, 0.4814, 0.9934], ["Cl", "2a", 0.2282, 0.0167, 0.2486]], "relaxed_in": "r²SCAN", "starting_structure": "a guess, made by putting other elements into another crystal's structure, with its cell estimated from like compounds, by learned potentials and a fit to DFT's volumes"}, "ground_state": {"method": "r²SCAN", "program": "dft", "energy_above_hull_meV_per_atom": 0}, "notes_on_the_results": {"notes": ["By their coarse meshes of k-points, the list's energies can be several meV off.", "Spins are opposed in all of the Cm1–Cm1 pairs at 3.95 Å and in all of the Cm2–Cm2 pairs at 3.95 Å. The spins form (001) layers 2.0 Å apart, two up and two down.", "This is the lowest state found from 18 collinear starts. The list's distances and energies, per Cm, are from rougher runs with fewer k-points, on the structure relaxed from parallel spins. With the full k-points, and relaxed only where that promised a gain, this state lies 1.1 meV per Cm below parallel spins. Relaxing this order promised next to no gain, so its structure is the one to which the parallel start relaxed. The list leaves out further states, from −1.0 up."]}}